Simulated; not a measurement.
{"property": "local vibrational modes of a defect", "host": "β-Si₃N₄", "formula": "Si3N4", "defect": "C on a site of Si", "symbol": "C_Si", "charge": "0", "space_group_of_the_host": "P6_3/m", "series": ["Local modes of an atom on a site of Si in β-Si₃N₄", "Local modes of C_Si in β-Si₃N₄, by charge", "Local modes of C_Si(0) across hosts"], "method": "Every value is calculated by DFT, and not measured, in the plane-wave PAW program VASP 6.6.1, and is in the meta-GGA r²SCAN unless it's under another method's name. The cell has 84 sites, on the lattice of r²SCAN in our DFT code, with one mean-value k-point, a cutoff of 500 eV and the PAW files C_GW_new, N_GW_new and Si. Each run began with a rough one in PBEsol. The form and spin that it starts from were the lowest at this charge in HSE06, in a search of many sites, shapes and spins in our DFT code, on an earlier build, in which this charge is stable for some Fermi levels. That leaves out states whose carrier spreads into the host's bands. Such a search misses a lower form in about 4% of cases. r²SCAN relaxed that start, and moved the light atom (C#1) by ±0.02 Å along three axes. The other force constants began as the perfect supercell's in r²SCAN, with guessed springs for new bonds. Those that a local mode needs were then calculated, by further moves along it, until at least 95% of it lay along calculated moves. That analysis is by our own code. To compare methods, the screened hybrid HSE06 and the GGAs PBEsol and RPBE were each set to relax the defect in that cell, and to move it there along the highest of those modes, up to three (only the highest of a degenerate set), allowing for a small change in their shape. All keep that one lattice. Each method's own would change its values. There is no dispersion term, spin–orbit coupling, temperature or zero-point expansion of the lattice.", "lab_check": "For modes of heavier atoms, r²SCAN passed a check against 45 measured lines in semiconductors, with none in an oxide. It found no mode for one. Its harmonic values of the rest were 2.0% off on average and 9% at worst, and its changes between defects in one host were 8% off, with the right sign in 269 of the 270 that were over 3%. HSE06 was about 2% off, and PBEsol and RPBE 3 to 4% too low. Over both H and heavier atoms, 45 isotope shifts were 4.6% off. Most of the measured lines were read in abstracts, reviews and tables, and no mode in a gap of the host's bands was among them.", "known_error": "In 95 defects in oxides, nitrides and other crystals with wide gaps, a cell of about twice this size changed local modes by 0.5% on average and 2.6% at most, but for one that relaxed otherwise. A 2×2×2 k-mesh changed those of about 120 defects by 0.2% on average and 3% at most. Harder PAW files at 950 eV changed 115 defects' modes by 0.5% on average and 7% at most. Moving every atom changed three defects' by at most 0.2%. A mode near a band's edge can count as local in one cell and not in another, and one can be missed if it's weakly localised, above all in a gap, or if it lies mostly on a displaced neighbour. Under 1,000 cm⁻¹ HSE06's values, which come from its forces, are now and then rough. ", "definitions": "A local mode here lies outside the perfect crystal's phonon bands (over 1% above their top, or in a gap and 2.5% clear of them), and has at least 30% of its kinetic energy on the light atoms and their neighbours. The defect's other atoms may have modes of their own, which are given apart, and only where they were calculated and lie over 2% above the bands. The point group is that of the atoms within about 3 Å of the defect, to 0.05 Å. Modes that it makes degenerate are given as one, at their mean, since the cell's shape and its k-points can split them, and can lower the point group too. Wavenumbers are harmonic unless they're called anharmonic, and are for each element's commonest isotope. Whether a mode shows in infrared absorption or Raman scattering isn't calculated. A light atom's force constants and own wavenumbers are with every other atom held, along its three principal axes, and aren't lines of a spectrum. Its quartiles are those of the wavenumbers among which its kinetic energy along that axis is shared once all atoms move. Inside the host's bands these are rough, since they rest mostly on the perfect crystal's force constants, and are no sharp lines. A small v is a vacancy.", "structure_in_r²SCAN": {"shape": "One C lies on a 4-fold site of Si, with 4 N at 1.53 to 1.54 Å.", "point_group": "Cs", "atoms_Å": {"C#1": "0.000 0.000 0.000", "N#2": "-1.393 -0.623 0.002", "N#3": "-0.169 1.532 -0.003", "N#4": "0.759 -0.411 1.281", "N#5": "0.754 -0.416 -1.282", "Si#6": "-1.715 -2.363 0.003"}, "largest_force_left_eV/Å": 0.006}, "electrons_in_r²SCAN": {"net_spin_μB": 0, "least_gap_within_one_spin_at_the_k_point_eV": 4.75, "energies_of_other_net_spins_above_it_unrelaxed_eV": {"2 μB": 4.73}}, "top_of_the_host's_phonon_bands_in_r²SCAN": "1121 cm⁻¹, from the force constants of a perfect cell of 168 sites. Those lack the long-range field of the longest longitudinal optical waves, which may lie higher, or in a gap. Without that field a gap among the optical bands can also close, and a mode in it then isn't listed.", "local_modes": [{"r²SCAN_wavenumber_cm⁻¹": 783, "degeneracy": 1, "lies": "in the gap between the host's phonon bands, from 735 to 854 cm⁻¹", "shares_of_its_kinetic_energy": {"C#1": 0.45, "N#3": 0.2, "N#2": 0.08, "N#4": 0.03, "N#5": 0.03}, "moves_for_a_longest_of_1": {"C#1": "-0.50 -0.86 0.02", "N#2": "0.37 0.10 0.00", "N#3": "0.12 0.61 0.01", "N#4": "-0.04 0.20 -0.11", "N#5": "-0.04 0.20 0.10", "Si#6": "-0.05 0.06 0.00"}, "changes_of_bonds_with_those_moves": {"C#1–N#2": -1.19, "C#1–N#3": 1.4, "C#1–N#5": -0.13, "C#1–N#4": -0.17}, "direction_of_C#1's_move": "89° from the c axis", "isotopes_in_r²SCAN": [{"change": "¹³C in place of ¹²C at C#1", "wavenumber_cm⁻¹": 774, "shift_cm⁻¹": -8.5}, {"change": "¹⁵N in place of ¹⁴N at N#3", "wavenumber_cm⁻¹": 778, "shift_cm⁻¹": -4.4}], "by_method_cm⁻¹": {"r²SCAN": 783, "HSE06": 828, "PBEsol": 808, "RPBE": 799}, "methods'_range_as_%_of_their_mean": 5.6}, {"r²SCAN_wavenumber_cm⁻¹": 770, "degeneracy": 1, "lies": "in the gap between the host's phonon bands, from 735 to 854 cm⁻¹, but so near them that the longest longitudinal optical waves, which the cell lacks, may reach it", "shares_of_its_kinetic_energy": {"N#2": 0.25, "N#3": 0.14, "C#1": 0.11, "Si#6": 0.11, "N#4": 0.05, "N#5": 0.04}, "moves_for_a_longest_of_1": {"C#1": "0.54 0.44 -0.10", "N#2": "0.71 0.70 0.01", "N#3": "-0.37 0.64 -0.03", "N#4": "0.14 -0.43 0.03", "N#5": "0.07 -0.38 0.12", "Si#6": "-0.20 -0.41 0.00"}, "changes_of_bonds_with_those_moves": {"C#1–N#2": -0.27, "C#1–N#3": 0.3, "C#1–N#5": -0.2, "C#1–N#4": 0.15}, "isotopes_in_r²SCAN": [{"change": "¹³C in place of ¹²C at C#1", "wavenumber_cm⁻¹": 762, "shift_cm⁻¹": -7.5}], "by_method_cm⁻¹": {"r²SCAN": 770, "HSE06": 777, "PBEsol": 758, "RPBE": 763}, "methods'_range_as_%_of_their_mean": 2.4}, {"r²SCAN_wavenumber_cm⁻¹": 756, "degeneracy": 1, "lies": "in the gap between the host's phonon bands, from 735 to 854 cm⁻¹, but so near them that the longest longitudinal optical waves, which the cell lacks, may reach it", "shares_of_its_kinetic_energy": {"C#1": 0.34, "N#5": 0.2, "N#4": 0.18, "N#3": 0.05}, "moves_for_a_longest_of_1": {"C#1": "-0.06 -0.03 -1.00", "N#2": "-0.05 -0.04 0.15", "N#3": "0.03 -0.05 -0.35", "N#4": "0.33 -0.21 0.55", "N#5": "-0.36 0.28 0.54"}, "changes_of_bonds_with_those_moves": {"C#1–N#5": -1.51, "C#1–N#4": 1.52}, "direction_of_C#1's_move": "4° from the c axis", "isotopes_in_r²SCAN": [{"change": "¹³C in place of ¹²C at C#1", "no_value": "It then mixes with other modes, or no longer counts as local."}], "by_method_cm⁻¹": {"r²SCAN": 756, "HSE06": 801, "PBEsol": 785, "RPBE": 779}, "methods'_range_as_%_of_their_mean": 5.8}], "light_atoms_in_r²SCAN": [{"atom": "C#1", "neighbours_Å": {"N#2": 1.526, "N#3": 1.541, "N#5": 1.544, "N#4": 1.544}, "principal_axes": [{"axis": "0.00 -0.01 1.00", "force_constant_eV/Å²": 27.0, "own_wavenumber_cm⁻¹": 782, "quartiles_cm⁻¹": [730, 760, 920]}, {"axis": "-0.65 0.76 0.01", "force_constant_eV/Å²": 25.9, "own_wavenumber_cm⁻¹": 766, "quartiles_cm⁻¹": [670, 710, 920]}, {"axis": "0.76 0.65 0.01", "force_constant_eV/Å²": 23.8, "own_wavenumber_cm⁻¹": 734, "quartiles_cm⁻¹": [680, 780, 780]}]}], "bonds_by_method_Å": {"mean from C#1 to N#2, N#3, N#5 and N#4": {"r²SCAN": 1.539, "HSE06": 1.531, "PBEsol": 1.526, "RPBE": 1.533}}, "host_crystal": {"primitive_cell_Å": ["0.0000 0.0000 -2.9061", "3.8027 -6.5865 0.0000", "-7.6055 0.0000 0.0000"], "supercell_matrices": {"84 sites": [[2, 1, 0], [2, -1, -1], [-2, 0, -1]]}}, "run_times": ["r²SCAN relaxation, force constants and local modes, in VASP, in the small cell (84 atoms): 2,570 s on 16 vCPUs (AMD EPYC).", "HSE06 relaxation and displacements, in VASP, in the small cell (84 atoms): 749 s on 16 vCPUs (Intel Xeon).", "PBEsol relaxation and displacements, in VASP, in the small cell (84 atoms): 365 s on 16 vCPUs (AMD EPYC).", "RPBE relaxation and displacements, in VASP, in the small cell (84 atoms): 226 s on 16 vCPUs (Intel Xeon).", "r²SCAN single point at another spin, in VASP, in the small cell (84 atoms): 162 s on 16 vCPUs (AMD EPYC)."]}